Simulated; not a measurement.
{"material": "Fd-3m MgSc₂S₄(110) on F-43m CdSe(110)", "family": "junctions of semiconductors and insulators", "design": {"substrate": "CdSe F-43m", "film": "MgSc2S4", "fit": 1}, "method": "One abrupt interface between two stoichiometric slabs in vacuum, at 0 K, with the film strained to the substrate. Indices are on the axes of each space group's standard setting. Each crystal was relaxed beforehand in r²SCAN+rVV10 in VASP. The learned potential PET-MAD ranked its faces and endings, and with D3 chose the arrangement, and but for magnetic metals and some other magnets set the film's thinning and inner displacements and each slab's far face, which DFT holds as they are. r²SCAN+rVV10 in our DFT code (PAW, 480 eV, dipole correction) relaxed up to 6 Å on each side of the interface, and the same atoms of each slab alone, for up to three pairs of endings. The values are those of the pair with the highest work of separation less the cost of its two cuts, which is the potential's less what the bare slabs gain in DFT. Band edges are those of the unstrained bulk crystals in HSE06, plus any spin–orbit shift from r²SCAN in VASP, lined up by the atoms' potentials in each slab's middle, and followed to the interface along any field there.", "check_against_measurements": {"summary": "The valence offsets were compared with published measurements on 103 pairs, whatever face was measured, and the conduction offsets on 40, many of them derived from measured gaps. They were 0.91 and 0.93 eV off (root mean square). Half of the valence offsets were within 0.38 eV, but 19 missed by over 1 eV, and the worst by 3.9 eV. Sorted afterwards, those with a face that is said to be made neutral by a partly filled plane, or with a warning of a field, did no better than predicting no change, and those with a gap of over 6 eV were about 1.2 eV off. The work and the dipole are unchecked. About a fifth of the library was added after this comparison: most of its magnets, ordered alloys and semimetals, every crystal of over 24 atoms, and those with Pr, Nd or a noble gas.", "properties": {"valence offset": {"bar": "missed, with a mean error in a change of 0.92 eV, against a bar of 0.35 and 1.76 for predicting no change", "least_change_taken_as_resolved": "0.95 eV"}, "conduction offset": {"bar": "missed, with a mean error in a change of 0.70 eV, against a bar of 0.35 and 1.42 for predicting no change", "least_change_taken_as_resolved": "0.95 eV"}}}, "known_limit": "Our DFT code often warns that a k-mesh, which is shifted off Γ, lacks the crystal's symmetry. For 107 bulk crystals with that warning, the HSE06 gaps were within 0.1 eV of VASP's. Its effect on the slabs is untested.", "warnings": ["Nothing tests how far the two crystals would react in time, or whether this interface could be grown. Other faces, endings or oxygen contents can give very different values."], "caution": "Some of these results are doubtful; see the notes after them.", "substrate": {"formula": "CdSe", "space_group": "F-43m", "lattice_lengths_A": [6.111, 6.111, 6.111], "face": "(110)", "cells_in_the_ending": 1, "outer_planes_before_relaxing": "CdSe, CdSe at 2.2 Å", "on_the_relaxed_bare_face": "each element's outermost atom lies at a depth of 0.0 Å for Se and 0.7 Å for Cd", "hse06_gap_eV": 1.39, "r2scan_rvv10_gap_without_spin_orbit_coupling_eV": 1.01, "spin_orbit_coupling_included": true, "bare_ionisation_energy_eV": 6.19, "bare_electron_affinity_eV": 4.8}, "film": {"formula": "MgSc2S4", "space_group": "Fd-3m", "lattice_lengths_A": [10.634, 10.634, 10.634], "face": "(110)", "cells_in_the_ending": 1, "outer_planes_before_relaxing": "ScS₂, Mg₂Sc₂S₄ at 2.0 Å (the cut goes through a plane of Sc₂S₄, and leaves it partly filled, with ScS₂)", "on_the_relaxed_bare_face": "each element's outermost atom lies at a depth of 0.0 Å for S, 0.4 Å for Sc and 1.6 Å for Mg", "note": "The lattice lengths are the unstrained crystal's, and the bare levels the strained film's.", "hse06_gap_eV": 2.61, "r2scan_rvv10_gap_without_spin_orbit_coupling_eV": 1.96, "spin_orbit_coupling_included": false, "bare_ionisation_energy_eV": 6.31, "bare_electron_affinity_eV": 3.7}, "fit": "1 cell of MgSc₂S₄(110) on 3 of CdSe(110), with [1-10] along [1-1-2], in 79.2 Å² and 136 atoms; the film is strained by −0.5% and −0.5% in the plane and +0.4% along its normal", "values": {"valence_offset_eV": -0.27, "conduction_offset_eV": 0.95, "work_of_separation_J_per_m2": 0.61, "shortest_distance_across_A": 2.57, "interface_dipole_eV": -0.14, "alignment": "straddling (type I), with the lower conduction edge in CdSe and the higher valence edge in CdSe"}, "standard_errors": {}, "definitions": {"valence_offset_eV": "The film's valence edge less the substrate's.", "conduction_offset_eV": "The film's conduction edge less the substrate's.", "work_of_separation_J_per_m2": "The energy to part the interface into two relaxed slabs, with the film still strained.", "shortest_distance_across_A": "The shortest distance between an atom of the substrate and one of the film.", "interface_dipole_eV": "How far joining raises the film's levels against the substrate's, from where a common vacuum level puts them."}, "search": ["the learned potential PET-MAD, with D3's dispersion, relaxed 32 placings, and has a work of separation of 0.64 J/m² for this one", "CdSe ends, before relaxing and in one cell of its face, in CdSe, CdSe at 2.2 Å", "MgSc₂S₄ ends, before relaxing and in one cell of its face, in ScS₂, Mg₂Sc₂S₄ at 2.0 Å (the cut goes through a plane of Sc₂S₄, and leaves it partly filled, with ScS₂)"], "other_endings": [], "bonding": "shortest distance across 2.57 Å (S–Cd, the film's atom first); contacts within 1.17 times their covalent radii and 0.7 Å of both atoms' shortest: S–Cd 3.8 per nm² at 2.57–2.66 Å, Sc–Se 2.5 per nm² at 2.78–3.02 Å", "structure": {"cell_A": [[4.321, 6.111, 0.0], [-8.642, 6.111, 0.0], [0.0, 0.0, 56.0]], "symbols": "Cd Se Cd Se Cd Se Cd Se Cd Se Cd Se Cd Se Cd Se Cd Se Cd Se Cd Se Cd Se Cd Se Cd Se Cd Se Cd Se Cd Se Cd Se Cd Se Cd Se Cd Se Cd Se Cd Se Cd Se Cd Se Cd Se Cd Se Cd Se Cd Se Cd Se Cd Se Cd Se Cd Se S Sc S Mg Mg Sc Sc S S S S S S Sc Sc S S Mg Mg Sc Sc S S S S S S Sc Sc S S Mg Mg Sc Sc S S S S S S Sc Sc S S Mg Mg Sc Sc S S S S S S Sc Sc S S Mg Mg Sc Sc S S S S S Sc S", "substrate_atoms": 66, "positions_from_the_learned_potential_A": [[-4.32, 6.59, 7.76], [-2.15, 7.8, 7.03], [-2.16, 9.18, 9.25], [-4.32, 10.71, 9.42], [-4.32, 6.15, 11.58], [-2.16, 7.68, 11.49], [-2.16, 9.17, 13.68], [-4.32, 10.69, 13.68], [-4.32, 6.11, 15.85], [-2.16, 7.64, 15.85], [-2.16, 9.17, 18.01], [-4.32, 10.69, 18.01], [-4.32, 6.11, 20.17], [-2.16, 7.64, 20.17], [-2.16, 9.17, 22.33], [-4.32, 10.69, 22.33], [-4.27, 6.12, 24.51], [-2.12, 7.68, 24.5], [-2.13, 9.42, 26.53], [-4.45, 10.66, 26.39], [-4.19, 6.39, 28.99], [-2.18, 8.08, 28.73], [0.0, 0.48, 7.76], [-6.48, 7.8, 7.03], [2.17, 3.07, 9.25], [0.0, 4.6, 9.42], [0.01, 0.04, 11.58], [-6.48, 7.68, 11.49], [2.16, 3.06, 13.68], [-0.0, 4.58, 13.68], [0.0, 0.0, 15.85], [-6.48, 7.64, 15.85], [2.16, 3.06, 18.01], [-0.0, 4.58, 18.01], [-0.0, 0.0, 20.17], [-6.48, 7.64, 20.17], [2.16, 3.06, 22.33], [-0.0, 4.58, 22.33], [-0.04, 0.13, 24.36], [-6.46, 7.64, 24.55], [-6.42, 8.95, 26.89], [0.05, 4.4, 26.48], [4.22, 6.11, 28.44], [-6.66, 7.49, 29.14], [0.0, 6.59, 7.76], [-2.15, 1.69, 7.03], [-2.16, 3.07, 9.25], [-4.32, 4.6, 9.42], [0.01, 6.15, 11.58], [-2.16, 1.57, 11.49], [-2.16, 3.06, 13.68], [-4.32, 4.58, 13.68], [0.0, 6.11, 15.85], [2.16, 7.64, 15.85], [-2.16, 3.06, 18.01], [-4.32, 4.58, 18.01], [0.0, 6.11, 20.17], [-2.16, 1.53, 20.17], [-2.16, 3.06, 22.33], [-4.32, 4.58, 22.33], [0.0, 6.11, 24.44], [-2.22, 1.59, 24.52], [-2.23, 3.08, 26.72], [-4.26, 4.78, 26.82], [-0.4, 6.38, 28.06], [2.0, 7.57, 28.85], [-0.05, 6.66, 48.97], [1.78, 5.34, 48.44], [-4.78, 9.98, 48.62], [-1.32, 7.53, 47.13], [-1.28, 2.92, 46.59], [-5.45, 8.38, 46.78], [-3.49, 11.15, 46.78], [3.06, 6.69, 46.82], [-1.38, 9.98, 46.88], [0.94, 3.69, 46.83], [-3.64, 6.78, 46.88], [-4.72, 9.94, 45.01], [-6.73, 6.78, 45.21], [-4.63, 5.3, 45.1], [1.81, 5.32, 44.92], [-0.24, 6.77, 44.9], [-2.54, 3.82, 44.85], [0.8, 1.45, 43.1], [-3.53, 9.11, 43.1], [0.8, 8.33, 43.1], [-1.36, 5.28, 43.1], [-3.53, 6.68, 43.1], [0.8, 3.88, 43.1], [-1.23, 9.9, 43.1], [2.82, 6.76, 43.1], [-2.51, 3.8, 41.33], [-0.21, 6.76, 41.32], [1.88, 5.27, 41.21], [-4.6, 5.28, 41.22], [-6.7, 6.76, 41.11], [-4.67, 9.91, 41.1], [-1.36, 7.56, 39.33], [-1.37, 3.0, 39.33], [-5.68, 8.33, 39.33], [-3.52, 11.39, 39.33], [2.96, 6.68, 39.33], [-1.36, 9.99, 39.33], [0.93, 3.79, 39.33], [-3.66, 6.76, 39.33], [-4.67, 9.91, 37.55], [-6.7, 6.76, 37.55], [-4.6, 5.27, 37.44], [1.88, 5.28, 37.44], [-0.22, 6.76, 37.33], [-2.51, 3.8, 37.33], [0.85, 1.43, 35.51], [-3.46, 9.01, 35.65], [0.78, 8.34, 35.55], [-1.39, 5.29, 35.53], [-3.56, 6.61, 35.49], [0.77, 3.87, 35.65], [-1.22, 9.9, 35.56], [2.86, 6.79, 35.65], [-2.49, 3.76, 33.73], [-0.22, 6.76, 33.76], [1.89, 5.29, 33.89], [-4.62, 5.15, 33.54], [-6.66, 6.73, 33.49], [-4.66, 9.82, 33.69], [-1.5, 7.43, 31.56], [-1.32, 3.16, 31.64], [-5.6, 8.36, 31.79], [-3.54, 11.2, 32.02], [3.0, 6.75, 32.06], [-1.46, 9.9, 31.77], [1.03, 3.61, 32.2], [-3.8, 6.65, 31.61], [-4.82, 10.18, 30.09], [1.67, 5.35, 30.51], [-0.85, 5.26, 30.33]], "relaxed_positions_A": [[-4.32, 6.59, 7.76], [-2.15, 7.8, 7.03], [-2.16, 9.18, 9.25], [-4.32, 10.71, 9.42], [-4.32, 6.15, 11.58], [-2.16, 7.68, 11.49], [-2.16, 9.17, 13.68], [-4.32, 10.69, 13.68], [-4.32, 6.11, 15.85], [-2.16, 7.64, 15.85], [-2.16, 9.17, 18.01], [-4.32, 10.69, 18.01], [-4.32, 6.11, 20.17], [-2.16, 7.64, 20.17], [-2.16, 9.17, 22.33], [-4.32, 10.69, 22.33], [-4.27, 6.12, 24.51], [-2.12, 7.67, 24.49], [-2.13, 9.43, 26.5], [-4.46, 10.65, 26.37], [-4.19, 6.41, 28.97], [-2.2, 8.11, 28.71], [0.0, 0.48, 7.76], [-6.48, 7.8, 7.03], [2.17, 3.07, 9.25], [0.0, 4.6, 9.42], [0.01, 0.04, 11.58], [-6.48, 7.68, 11.49], [2.16, 3.06, 13.68], [0.0, 4.58, 13.68], [0.0, 0.0, 15.85], [-6.48, 7.64, 15.85], [2.16, 3.06, 18.01], [0.0, 4.58, 18.01], [0.0, 0.0, 20.17], [-6.48, 7.64, 20.17], [2.16, 3.06, 22.33], [0.0, 4.58, 22.33], [-0.04, 0.13, 24.37], [-6.46, 7.64, 24.54], [-6.44, 8.95, 26.89], [0.04, 4.4, 26.49], [4.23, 6.1, 28.44], [-6.66, 7.5, 29.14], [0.0, 6.59, 7.76], [-2.15, 1.69, 7.03], [-2.16, 3.07, 9.25], [-4.32, 4.6, 9.42], [0.01, 6.15, 11.58], [-2.16, 1.57, 11.49], [-2.16, 3.06, 13.68], [-4.32, 4.58, 13.68], [0.0, 6.11, 15.85], [2.16, 7.64, 15.85], [-2.16, 3.06, 18.01], [-4.32, 4.58, 18.01], [0.0, 6.11, 20.17], [-2.16, 1.53, 20.17], [-2.16, 3.06, 22.33], [-4.32, 4.58, 22.33], [0.01, 6.1, 24.45], [-2.22, 1.58, 24.51], [-2.25, 3.08, 26.71], [-4.26, 4.78, 26.81], [-0.42, 6.4, 28.07], [2.0, 7.55, 28.84], [-0.05, 6.65, 49.0], [1.79, 5.34, 48.46], [-4.78, 9.98, 48.65], [-1.31, 7.53, 47.15], [-1.28, 2.92, 46.61], [-5.45, 8.38, 46.8], [-3.49, 11.15, 46.8], [3.07, 6.68, 46.84], [-1.38, 9.97, 46.9], [0.94, 3.68, 46.85], [-3.64, 6.78, 46.91], [-4.72, 9.94, 45.03], [-6.73, 6.78, 45.24], [-4.63, 5.29, 45.12], [1.81, 5.32, 44.95], [-0.23, 6.77, 44.92], [-2.54, 3.82, 44.88], [0.8, 1.45, 43.13], [-3.53, 9.1, 43.13], [0.8, 8.33, 43.13], [-1.36, 5.28, 43.13], [-3.52, 6.67, 43.13], [0.8, 3.88, 43.13], [-1.22, 9.9, 43.13], [2.82, 6.75, 43.13], [-2.51, 3.79, 41.35], [-0.21, 6.76, 41.35], [1.88, 5.27, 41.24], [-4.6, 5.27, 41.24], [-6.7, 6.76, 41.13], [-4.67, 9.9, 41.13], [-1.36, 7.56, 39.35], [-1.37, 2.99, 39.35], [-5.68, 8.33, 39.35], [-3.52, 11.39, 39.35], [2.96, 6.67, 39.35], [-1.36, 9.99, 39.35], [0.94, 3.79, 39.35], [-3.66, 6.75, 39.35], [-4.67, 9.9, 37.58], [-6.69, 6.76, 37.57], [-4.6, 5.27, 37.46], [1.88, 5.27, 37.47], [-0.21, 6.76, 37.35], [-2.51, 3.79, 37.35], [0.86, 1.43, 35.54], [-3.45, 9.0, 35.67], [0.78, 8.33, 35.57], [-1.39, 5.29, 35.55], [-3.57, 6.6, 35.5], [0.78, 3.86, 35.67], [-1.22, 9.9, 35.57], [2.86, 6.79, 35.67], [-2.48, 3.76, 33.76], [-0.21, 6.75, 33.77], [1.9, 5.28, 33.9], [-4.62, 5.14, 33.54], [-6.65, 6.74, 33.5], [-4.64, 9.83, 33.69], [-1.5, 7.41, 31.61], [-1.3, 3.17, 31.67], [-5.58, 8.37, 31.82], [-3.52, 11.22, 32.01], [3.01, 6.75, 32.08], [-1.46, 9.89, 31.78], [1.04, 3.6, 32.21], [-3.81, 6.63, 31.6], [-4.82, 10.17, 30.09], [1.68, 5.36, 30.52], [-0.84, 5.27, 30.34]], "largest_force_eV_per_A": 0.031}, "notes_on_the_results": {"warnings": ["MgSc₂S₄'s bare levels, and so the dipole, are those of its partly filled plane, and may be far from a real surface's. So may the line-up, where the crystals hardly bond.", "The joined cell has rearranged, moving an atom of S in MgSc₂S₄ by 1.7 Å, and another search could end elsewhere.", "Alone, the slab of MgSc₂S₄ has rearranged, moving an atom of S by 1.5 Å, much as in the joined cell. Its bare levels are that slab's, and the work is measured against it."]}, "run_times": ["structure search with the learned potential PET-MAD and D3 (136 atoms): 264 s on 16 vCPUs (AMD EPYC).", "r²SCAN+rVV10 potentials and edges of a bulk crystal in our DFT code, 2 runs (2 to 14 atoms): 6 to 10 s each on 16 vCPUs (AMD EPYC, Intel Xeon).", "HSE06 band edges of a bulk crystal in our DFT code, 2 runs (2 to 14 atoms): 11 to 12 s each on 16 vCPUs (AMD EPYC, Intel Xeon).", "r²SCAN+rVV10 relaxation of a slab in our DFT code, 3 runs (66 to 136 atoms): 45 to 213 s each on 16 vCPUs (Intel Xeon).", "r²SCAN+rVV10 single point of a slab in our DFT code, 3 runs (66 to 136 atoms): 59 to 161 s each on 16 vCPUs (AMD EPYC, Intel Xeon)."]}